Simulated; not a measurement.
{"material": "Fm-3m Al(100) on I-42m Cu₂CdGeTe₄(001)", "family": "metals on semiconductors and insulators", "design": {"substrate": "Cu2CdGeTe4", "film": "Al", "fit": 1}, "method": "One abrupt interface between two stoichiometric slabs in vacuum, at 0 K, with the film strained to the substrate. Indices are on the axes of each space group's standard setting. Each crystal was relaxed beforehand in r²SCAN+rVV10 in VASP. The learned potential PET-MAD ranked its faces and endings, and with D3 chose the arrangement, and but for magnetic metals and some other magnets set the film's thinning and inner displacements and each slab's far face, which DFT holds as they are. r²SCAN+rVV10 in our DFT code (PAW, 480 eV, dipole correction) relaxed up to 6 Å on each side of the interface, and the same atoms of each slab alone, for up to three pairs of endings. The values are those of the pair with the highest work of separation less the cost of its two cuts, which is the potential's less what the bare slabs gain in DFT. Band edges are those of the unstrained bulk crystals in HSE06, plus any spin–orbit shift from r²SCAN in VASP, lined up by the atoms' potentials in each slab's middle, and followed to the interface along any field there.", "check_against_measurements": {"summary": "The barriers were compared with published measurements on 249 pairs, whatever face was measured and with a pair's two barriers related by its measured gap, and were 0.45 eV off for electrons and 0.53 for holes (root mean square), with the largest misses on wide gaps. Their differences between two substrates under one metal beat predicting none, though for electrons only narrowly without the gaps of over 5 eV, but those between two metals on one substrate didn't: they were 0.44 eV off against 0.38, though 70% of those measured at 0.2 eV or more had the right sign. The works were compared with those of 62 pairs, mostly from liquid drops on ceramics or glass and then raised by 28% (the median by which the solid metals' calculated surface energies exceed their liquids' measured surface tensions), and were 0.76 J/m² too high on average, most of all on nitrides, SiC and diamond, and their differences were worse than predicting none (1.04 against 0.54 J/m²). The dipole is unchecked. Where two metals' barriers were calculated to differ by 0.65 eV or more, the measured difference was typically a third of that, so a ranking of metals is the calculation's, and may not hold in real contacts. The 25 electron barriers that were calculated at 0.6 eV or less, with 1.5 eV or more for holes, were 0.5 eV too low on average. About a fifth of the library was added after this comparison: most of its magnets, ordered alloys and semimetals, every crystal of over 24 atoms, and those with Pr, Nd or a noble gas. Eleven electron barriers with those metals, seven of them Cr's, were then 0.77 eV off, or 0.43 without Cr on BN, which was 2.2 eV too low. Three more were stopped unfinished.", "properties": {"electron barrier": {"bar": "missed, with an error in a change of substrate of 0.63 eV, against a bar of 0.40 and 1.31 for predicting no change", "least_change_taken_as_resolved": "0.65 eV"}, "hole barrier": {"bar": "missed, with an error in a change of substrate of 0.80 eV, against a bar of 0.40 and 1.71 for predicting no change", "least_change_taken_as_resolved": "0.8 eV"}}, "failed": {"a barrier's change between two metals on one substrate": "an error of 0.44 eV, against a bar of 0.40 and 0.38 for predicting no change", "work of separation": "an error in a change of 1.04 J/m², against a bar of 0.45 and 0.54 for predicting no change"}}, "warnings": ["Spin–orbit coupling may close or invert Cu₂CdGeTe₄'s gap, which these edges don't allow for, so they may be out by a few tenths of an eV.", "Nothing tests how far the two crystals would react in time, or whether this interface could be grown. Other faces, endings or oxygen contents can give very different values."], "caution": "Some of these results are doubtful; see the notes after them.", "substrate": {"formula": "Cu2CdGeTe4", "space_group": "I-42m", "lattice_lengths_A": [6.153, 6.153, 11.938], "face": "(001)", "cells_in_the_ending": 1, "outer_planes_before_relaxing": "Cu, Te₂ at 1.3 Å, CdGe at 3.0 Å (the cut goes through a plane of Cu₂, and leaves it partly filled, with Cu)", "on_the_relaxed_bare_face": "each element's outermost atom lies at a depth of 0.0 Å for Cu, 0.1 Å for Te, 1.6 Å for Cd and 1.8 Å for Ge", "hse06_gap_eV": 0.53, "r2scan_rvv10_gap_without_spin_orbit_coupling_eV": 0.16, "spin_orbit_coupling_included": true, "bare_ionisation_energy_eV": 4.84, "bare_electron_affinity_eV": 4.32}, "film": {"formula": "Al", "space_group": "Fm-3m", "lattice_lengths_A": [3.978, 3.978, 3.978], "face": "(100)", "cells_in_the_ending": 1, "outer_planes_before_relaxing": "Al, Al at 2.0 Å", "note": "The lattice lengths are the unstrained crystal's, and the bare levels the strained film's.", "bare_work_function_eV": 4.23}, "fit": "5 cells of Al(100) on 1 of Cu₂CdGeTe₄(001), with [031] along [100], in 37.9 Å² and 62 atoms; the film is strained by −2.2% and −2.2% in the plane and +2.6% along its normal", "values": {"electron_barrier_eV": 0.09, "hole_barrier_eV": 0.43, "work_of_separation_J_per_m2": 0.96, "shortest_distance_across_A": 2.51, "interface_dipole_eV": -0.18}, "standard_errors": {"electron_barrier_eV": 0.2, "hole_barrier_eV": 0.2, "interface_dipole_eV": 0.2}, "definitions": {"electron_barrier_eV": "The substrate's conduction edge less the Fermi level.", "hole_barrier_eV": "The Fermi level less the substrate's valence edge.", "work_of_separation_J_per_m2": "The energy to part the interface into two relaxed slabs, with the film still strained.", "shortest_distance_across_A": "The shortest distance between an atom of the substrate and one of the film.", "interface_dipole_eV": "How far joining raises the film's levels against the substrate's, from where a common vacuum level puts them.", "standard_errors": "Rough allowances for tied endings, a field in a slab, charge in r²SCAN's bands or a semimetal's gap on the k-mesh. They aren't statistical, and leave out the method's own error."}, "search": ["the learned potential PET-MAD, with D3's dispersion, relaxed 32 placings, and has a work of separation of 1.00 J/m² for this one", "Cu₂CdGeTe₄ ends, before relaxing and in one cell of its face, in Cu, Te₂ at 1.3 Å, CdGe at 3.0 Å (the cut goes through a plane of Cu₂, and leaves it partly filled, with Cu)"], "other_endings": [], "bonding": "shortest distance across 2.51 Å (Al–Cu, the film's atom first); contacts within 1.17 times their covalent radii and 0.7 Å of both atoms' shortest: Al–Cu 10.6 per nm² at 2.51–2.52 Å, Al–Te 2.6 per nm² at 3.03 Å", "structure": {"cell_A": [[6.153, 0.0, 0.0], [0.0, 6.153, 0.0], [0.0, 0.0, 48.0]], "symbols": "Cu Te Te Cd Ge Te Te Cu Cu Te Te Cd Ge Te Te Cu Cu Te Te Cd Ge Te Te Cu Cu Te Te Cd Ge Te Te Cu Al Al Al Al Al Al Al Al Al Al Al Al Al Al Al Al Al Al Al Al Al Al Al Al Al Al Al Al Al Al", "substrate_atoms": 32, "positions_from_the_learned_potential_A": [[3.08, 0.03, 6.81], [1.26, 4.59, 6.85], [4.93, 1.58, 6.85], [3.07, 3.07, 8.42], [6.15, 6.15, 8.54], [4.67, 4.69, 10.15], [1.47, 1.46, 10.15], [0.0, 3.08, 11.48], [3.08, 0.0, 11.48], [4.53, 1.63, 12.82], [1.63, 4.53, 12.82], [0.0, 0.0, 14.46], [3.08, 3.08, 14.46], [1.63, 1.63, 16.11], [4.53, 4.53, 16.11], [3.08, 0.0, 17.45], [0.0, 3.08, 17.45], [1.45, 4.7, 18.79], [4.7, 1.45, 18.79], [3.08, 3.08, 20.43], [0.0, 0.0, 20.43], [4.7, 4.7, 22.08], [1.45, 1.45, 22.08], [0.0, 3.08, 23.42], [3.08, 0.0, 23.42], [4.55, 1.6, 24.77], [1.61, 4.54, 24.77], [6.15, 6.14, 26.45], [3.07, 3.06, 26.38], [1.7, 1.58, 28.1], [4.43, 4.56, 28.09], [6.14, 3.07, 29.38], [2.44, 4.3, 41.19], [3.06, 6.15, 39.13], [2.45, 4.3, 37.08], [3.06, 6.15, 35.04], [2.43, 4.32, 33.0], [3.06, 6.15, 30.87], [3.67, 1.84, 41.19], [4.29, 3.69, 39.13], [3.68, 1.84, 37.08], [4.29, 3.69, 35.03], [3.69, 1.83, 33.0], [4.26, 3.66, 30.96], [6.13, 3.07, 41.19], [0.6, 4.92, 39.13], [6.14, 3.07, 37.08], [0.6, 4.93, 35.03], [6.13, 3.07, 33.01], [0.64, 4.95, 30.95], [1.21, 0.61, 41.19], [1.83, 2.46, 39.13], [1.21, 0.61, 37.08], [1.83, 2.46, 35.03], [1.21, 0.64, 32.97], [1.85, 2.48, 30.96], [4.9, 5.53, 41.19], [5.52, 1.23, 39.13], [4.91, 5.54, 37.08], [5.52, 1.22, 35.03], [4.9, 5.51, 32.97], [5.48, 1.19, 30.94]], "relaxed_positions_A": [[3.08, 0.03, 6.81], [1.26, 4.59, 6.85], [4.93, 1.58, 6.85], [3.07, 3.07, 8.42], [6.15, 6.15, 8.54], [4.67, 4.69, 10.15], [1.47, 1.46, 10.15], [0.0, 3.08, 11.48], [3.08, 0.0, 11.48], [4.53, 1.63, 12.82], [1.63, 4.53, 12.82], [0.0, 0.0, 14.46], [3.08, 3.08, 14.46], [1.63, 1.63, 16.11], [4.53, 4.53, 16.11], [3.08, 0.0, 17.45], [0.0, 3.08, 17.45], [1.45, 4.7, 18.79], [4.7, 1.45, 18.79], [3.08, 3.08, 20.43], [0.0, 0.0, 20.43], [4.7, 4.7, 22.08], [1.45, 1.45, 22.08], [0.0, 3.08, 23.42], [3.08, 0.0, 23.42], [4.54, 1.61, 24.75], [1.62, 4.54, 24.75], [6.15, 6.15, 26.4], [3.07, 3.07, 26.4], [1.66, 1.57, 28.09], [4.47, 4.58, 28.08], [6.14, 3.07, 29.4], [2.44, 4.3, 41.2], [3.06, 6.15, 39.14], [2.44, 4.3, 37.09], [3.06, 6.15, 35.06], [2.43, 4.31, 33.03], [3.06, 6.15, 30.97], [3.67, 1.84, 41.2], [4.29, 3.69, 39.14], [3.68, 1.84, 37.09], [4.29, 3.7, 35.06], [3.69, 1.84, 33.03], [4.28, 3.67, 30.97], [6.13, 3.07, 41.2], [0.6, 4.92, 39.14], [6.14, 3.07, 37.09], [0.61, 4.92, 35.06], [6.14, 3.07, 33.05], [0.63, 4.94, 30.97], [1.21, 0.61, 41.2], [1.83, 2.46, 39.14], [1.21, 0.61, 37.09], [1.83, 2.45, 35.06], [1.21, 0.64, 33.0], [1.85, 2.48, 30.97], [4.9, 5.53, 41.2], [5.52, 1.23, 39.14], [4.91, 5.54, 37.09], [5.51, 1.23, 35.06], [4.91, 5.51, 33.0], [5.49, 1.21, 30.97]], "largest_force_eV_per_A": 0.015}, "notes_on_the_results": {"known_limit": "Against measurements of liquid metals on crystals with a gap, this method's works of separation did worse than predicting no change. They are those of ideal, clean faces, and can be many times the measured ones, above all on diamond, SiC and nitrides. Our DFT code often warns that a k-mesh, which is shifted off Γ, lacks the crystal's symmetry. For 107 bulk crystals with that warning, the HSE06 gaps were within 0.1 eV of VASP's. Its effect on the slabs is untested. ", "warnings": ["Cu₂CdGeTe₄'s bare levels, and so the dipole, are those of its partly filled plane, and may be far from a real surface's. So may the line-up, where the crystals hardly bond.", "The Fermi level has reached r²SCAN's own conduction band, whose carriers hold it back, so the barriers are less sure. The edges are read just behind the relaxed atoms.", "Alone, the slab of Cu₂CdGeTe₄ has rearranged, moving an atom of Cu by 1.3 Å. Its bare levels are that slab's, and the work is measured against it."]}, "run_times": ["structure search with the learned potential PET-MAD and D3 (62 atoms): 93 s on 16 vCPUs (Intel Xeon).", "r²SCAN+rVV10 potentials and edges of a bulk crystal in our DFT code (8 atoms): 7 s on 16 vCPUs (AMD EPYC).", "HSE06 band edges of a bulk crystal in our DFT code (8 atoms): 37 s on 16 vCPUs (AMD EPYC).", "r²SCAN+rVV10 relaxation of a slab in our DFT code, 3 runs (30 to 62 atoms): 26 to 169 s each on 16 vCPUs (AMD EPYC).", "r²SCAN+rVV10 single point of a slab in our DFT code, 3 runs (30 to 62 atoms): 11 to 105 s each on 16 vCPUs (AMD EPYC)."]}